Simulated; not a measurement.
{"reaction": "CoH(PF3)3 + N2H4 → CoH(NH2)2(PF3)3", "what": "Oxidative addition in the gas: the metal inserts into the N–NH2 bond of N2H4.", "about": "One reaction of two uncharged molecules in the gas. The first is a precursor for atomic layer or chemical vapour deposition, a fragment of one or the product of its earlier exchanges, and the other a co-reactant, etchant, by-product or radical that it may meet. Such reactions run where doses overlap, and are only analogues of those on a surface. The reaction was listed by rule, so the same pair may react faster in another way, and its molecules may never have been made. Each is taken as a monomer, though some, such as BH3 and many of Al's, dimerise. Formulas show which atoms are joined, and no multiple bonds.", "method": {"program": "PySCF 2.15.1, in Gaussian basis sets with density fitting. Elements beyond Kr have scalar-relativistic core potentials, and lighter ones no relativity.", "search": "The learned potential OrbMol-v2 searched each molecule's shapes, conformers and spins. It sought the path from random guesses with the bonds half made, and by drawing the free molecules together, and followed each saddle down on both sides. Isomers of one complex are taken to interconvert freely.", "structures": "The lowest few forms of each molecule and the lowest path's saddles were relaxed in ωB97X-D3(BJ), in def2-TZVP with def2-SVP on C and H. So were that path's intermediates, and the reactants' complex and the deepest one where the potential binds them by over 34 kJ/mol, in one whole spin. That functional also gave the harmonic vibrations (by finite differences), the dipoles, the Mayer bond orders and the Hirshfeld charges, whose free atoms are spherical, spin-restricted Hartree–Fock ones.", "energies": "Single points on those structures in def2-TZVPD, with no counterpoise correction. ωB97M-V is the main method, and each molecule has the spin that is lowest in it. Open shells are unrestricted, and so is a singlet saddle, pair's complex or molecule with a partly filled d shell, where ωB97X-D3(BJ) finds that lower. Those states were tested for stability only in that functional, from which the others start. The d⁰ molecules of Cr, Ru and Os were tested too, unless a doubt says otherwise, but are taken as open shells only where all four functionals prefer that by 8 kJ/mol or more, since exact exchange favours it. Other singlet molecules are restricted and untested. r²SCAN has no exact exchange, and usually puts barriers too low. Spin–orbit coupling is left out, but for the levels of free O, OH and halogen atoms, which are from separate first-order PBE0 runs in our DFT code.", "thermal_terms": "Ideal gases at 1 bar, of rigid rotors with unscaled harmonic vibrations, each in one conformer. The entropy of modes under about 100 cm⁻¹ is damped by Grimme's formula. All the methods share these terms."}, "known_errors": ["Against measurements on small molecules, ωB97M-V missed three of our five marks. Its reaction enthalpies are off by 7 kJ/mol on average (8%) in 27 cases with no transition metal, which passed, and by 20 (24%) in 14 with one, which missed. Its 16 rates of abstraction are off threefold on average, which passed. Its 12 other rates are off twentyfold, and their changes between like cases by 106%, which missed. The worst are its only two of transition metals: Ti(NMe2)4 with NH3 is ten million times too slow, for no known reason, and Fe(CO)4 with H2, which changes spin, 20,000 times too fast. Its 20 activation energies are off by 7 kJ/mol (42%), which missed. In that order CCSD(T), which lacks that Ti case, is off by 6%, 16%, elevenfold, eightfold and 21%. Four more cases have no calculated rate. Nearly all the rates are of silanes and germanes, and none is of Mo, W, Ru, Rh or Ir, nor of an exchange between centres, a silylation, an addition to an oxo or a transfer of O.", "In 47 random cases with a rate, most of them small, a separate search from other random starts gave one over ten times higher in 1 (2%), by 300,000 times, and over ten times lower in 2.", "DFT refines only the potential's lowest saddle for a stage, unless that fails. "], "caution": "Some of these results are doubtful; see the notes after them.", "molecules": {"CoH(PF3)3": {"spin": "singlet", "other_spins_over_it_kJ_mol": {"triplet": {"ωB97M-V": 20.7, "PW6B95-D3(BJ)": 20.4, "PBE0-D3(BJ)": 16.3, "r²SCAN-D4": 40.8}}, "charges_e": ["Co -0.18"], "dipole_D": 1.08, "symmetry_number": 1}, "N2H4": {"spin": "singlet", "reacting_bonds": ["N–N 1.42 Å, order 1.08"], "charges_e": ["N -0.23"], "dipole_D": 2.04, "symmetry_number": 2}, "CoH(NH2)2(PF3)3": {"spin": "quintet", "reacting_bonds": ["Co–N 1.89 Å, order 1.01", "Co–N 1.90 Å, order 0.99"], "charges_e": ["Co +0.10"], "dipole_D": 2.69, "symmetry_number": 1}}, "the_parted_bond_in_the_product": "N–N 2.96 Å, order 0.00", "reaction_enthalpy_at_298_K_kJ_mol": {"ωB97M-V": 110.6, "PW6B95-D3(BJ)": 84.7, "PBE0-D3(BJ)": 93.3, "r²SCAN-D4": 105.1, "range": "25.9 kJ/mol, 26% of their mean size", "signs": "agree"}, "of_which_zero_point_kJ_mol": -14.9, "reaction_entropy_at_298_K_J_mol_K": -117.0, "ωB97M-V_reaction_free_energy_at_1_bar_kJ_mol": {"100 °C": 155.1, "200 °C": 167.4, "300 °C": 179.4, "400 °C": 191.1}, "paths": [{"whole_spin": "singlet", "tries": 240, "path": "None was found, which doesn't show that the reaction is slow.", "lowest_complexes_found": [{"what": "the reactants' complex", "enthalpy_over_the_free_reactants_at_298_K_kJ_mol": {"ωB97M-V": -125.0, "PW6B95-D3(BJ)": -115.4, "PBE0-D3(BJ)": -125.3, "r²SCAN-D4": -137.3, "range": "21.9 kJ/mol, 17% of their mean size", "signs": "agree"}, "entropy_at_298_K_J_mol_K": -170.7, "parting": ["N–N 1.43 Å, order 1.10"], "forming": ["Co–N 2.94 Å, order 0.00", "Co–N 2.05 Å, order 0.47"], "charge_on_the_first_reactants_atoms_e": -0.27}]}, {"whole_spin": "quintet", "tries": 176, "path": "The lowest found, which DFT didn't confirm whole, so it has no rate. A lower one may exist.", "stages": [{"no_saddle_in_DFT": "The potential has one between the reactants' complex and the product. DFT converged no saddle from it.", "electronic_energy_of_the_potentials_saddle_over_the_free_reactants_kJ_mol": {"ωB97M-V": 329.3, "PW6B95-D3(BJ)": 298.5, "PBE0-D3(BJ)": 301.9, "r²SCAN-D4": 341.3, "range": "42.8 kJ/mol, 13% of their mean size", "signs": "agree"}}]}], "doubts": ["Some of these results are doubtful; see the notes after them."], "notes_on_the_results": {"caution": ["No singlet minimum was found for CoH(NH2)2(PF3)3. In ωB97X-D3(BJ) every such start rearranged, the best to a form at least 322 kJ/mol lower, in which a new P–N bond has formed. So the values below are for a high-lying quintet, and not for what the pair would really form."], "doubts": ["In ωB97X-D3(BJ) CoH(NH2)2(PF3)3 has a singlet form at least 322 kJ/mol lower, in which a new P–N bond has formed, so it may not last.", "At 100 °C and 1 bar a complex's free energy in ωB97M-V is 61 kJ/mol under both the free reactants' and the products'. So once collisions have cooled it the pair can be held there."]}, "run_times": ["search over shapes, conformers and spins, with the learned potential OrbMol-v2, 3 runs (6 to 20 atoms): 16 to 154 s each on 4 vCPUs (AMD EPYC).", "ωB97X-D3(BJ) relaxations and vibrations, and single points in four functionals, in PySCF, 2 runs (14 to 20 atoms): 4,094 to 22,454 s each on 32 vCPUs (AMD EPYC).", "ωB97X-D3(BJ) relaxations and vibrations, and single points in four functionals, in PySCF (6 atoms): 35 s on 4 vCPUs (AMD EPYC).", "search for a reaction's path, with the learned potential OrbMol-v2, 4 runs (20 atoms): 549 to 1,538 s each on 16 vCPUs (AMD EPYC, Intel Xeon).", "ωB97X-D3(BJ) relaxation of a complex, its vibrations, and single points in four functionals, in PySCF (20 atoms): 7,327 s on 32 vCPUs (AMD EPYC).", "ωB97X-D3(BJ) saddle search and vibrations, and single points in four functionals, in PySCF (20 atoms): 54,877 s on 32 vCPUs (AMD EPYC).", "a repeat in ωB97X-V in PySCF, with no result as it passed its time limit: 60,004 s on 32 vCPUs (AMD EPYC)."]}